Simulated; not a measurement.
{"property": "energy of a planar fault", "host": "AlAs", "host_structure": "zinc-blende", "fault": "antiphase boundary on (1 1 0)", "condition": "10×10²⁰ free electrons per cm³", "series": ["The antiphase boundary on (1 1 0) in zinc-blende AlAs, by free carriers"], "definition": "The energy is the excess over the perfect crystal, for each unit of the fault's area. The two elements change places across the boundary, so that as built like atoms bond, as many of each. As it relaxed, its two sides moved 0.5 Å sideways from the ideal structure's. The carriers have a uniform background of opposite charge in place of dopants, in the neutral crystal's lattice. The smearing weakens their binding, and a deep level can draw only on the carriers of this short cell.", "method": "r²SCAN, with plane waves and PAW, in a periodic cell of 60 atoms with no vacuum, and two boundaries in its 61 Å. Its structure was searched for in the unstrained neutral crystal. The learned potential PET-MAD relaxed 4 shaken starts, and 4 in cells doubled in the plane. r²SCAN relaxed the ideal structure, the potential's lowest and a shake of the best, with the atoms and the cell's third vector free. No atom was added or removed. The best was then shaken and relaxed again with the free carriers, so a quite different form that this favours would be missed. The plane waves faded out smoothly about a cutoff of 390 eV, with Gaussian smearing of 0.1 eV, and energies are taken to zero width. It was relaxed on 13×9×1 k-points, and its energy is on 25×18×2. The DFT code's search for lower electronic states ran on each final structure, and included magnetic ones. HSE06, PBEsol and LDA repeated it as single points on r²SCAN's structures, at 300, 300 and 300 eV. The structures were scaled by 0.999 for PBEsol and 0.991 for LDA, which brings the pure host to that functional's own volume. HSE06 took the coarser mesh, and its energies add r²SCAN's change from that to the finer one. There is no spin–orbit coupling, and no vibration or temperature. Neighbours are listed out to 3.00 Å, or to 1.22 times the nearest one's distance if that is more.", "known_errors": "Boundaries of this sort haven't been checked against measurements. Cells half as long again moved 14 faults' energies by 1.2 mJ/m² (0.5%) on average, and at most by 9 (2.5%). A search with about three times the starts changed none of 19 boundaries drawn at random. The effect of strain or of carriers hasn't been checked against measurements.", "fault_energy_mJ_per_m2": {"r2SCAN": 947, "HSE06": 904, "PBEsol": 830, "LDA": 865}, "agreement": "The methods agree on the sign. They span 117, or 13% of their mean size.", "at_the_fault_r2SCAN": {"energy_for_each_cell_of_the_plane_meV": 1348.1, "area_of_that_cell_ang2": 22.8, "on_the_coarser_mesh_mJ_per_m2": 948, "expansion_along_the_normal_ang": 0.161, "nearest_inequivalent_atoms": [{"element": "Al", "height_ang": -5.1, "neighbours_ang": "1 As at 2.444, 3 As at 2.460"}, {"element": "As", "height_ang": -5.07, "neighbours_ang": "3 Al at 2.462, 1 Al at 2.476"}, {"element": "As", "height_ang": -3.11, "neighbours_ang": "1 Al at 2.444, 2 Al at 2.451, 1 Al at 2.467"}, {"element": "Al", "height_ang": -3.05, "neighbours_ang": "2 As at 2.451, 1 As at 2.476, 1 As at 2.488"}, {"element": "As", "height_ang": -1.1, "neighbours_ang": "1 As at 2.484, 3 Al at 2.489"}, {"element": "Al", "height_ang": -0.99, "neighbours_ang": "1 As at 2.467, 2 As at 2.490, 1 Al at 2.544"}]}, "perfect_crystal_r2SCAN": {"space_group": "F-43m (216)", "unstrained_cell_to_which_the_indices_refer": {"a_ang": 5.679, "b_ang": 5.679, "c_ang": 5.679, "alpha": 90.0, "beta": 90.0, "gamma": 90.0}, "bulk_modulus_at_fixed_shape_and_sites_GPa": 76, "unstrained_gap_eV": 1.81, "atoms": [{"element": "Al", "neighbours_ang": "4 As at 2.459", "bader_charge_e": 2.1}, {"element": "As", "neighbours_ang": "4 Al at 2.459", "bader_charge_e": -2.14}]}, "structure_r2SCAN": {"space_group": "Pmma (51)", "cell_ang": [[4.016, 0.0, 0.0], [0.0, 5.679, 0.0], [0.0, 0.0, 60.555]], "atoms_ang": ["Al 2.007 3.083 0.843", "As -0.001 4.503 0.844", "Al -0.001 0.241 2.857", "As 2.007 1.662 2.849", "Al 2.007 3.081 4.858", "As -0.001 4.503 4.868", "Al -0.001 0.239 6.887", "As 2.007 1.661 6.861", "Al 2.007 3.077 8.870", "As -0.001 4.499 8.901", "Al -0.001 0.256 10.918", "As 2.007 1.661 10.863", "Al 2.007 2.927 12.980", "As -0.001 4.396 12.873", "As -0.001 -0.130 15.074", "Al 2.007 1.340 14.967", "As 2.007 2.606 17.084", "Al -0.001 4.011 17.028", "As -0.001 -0.233 19.046", "Al 2.007 1.190 19.077", "As 2.007 2.606 21.086", "Al -0.001 4.027 21.060", "As -0.001 -0.236 23.079", "Al 2.007 1.186 23.089", "As 2.007 2.604 25.098", "Al -0.001 4.026 25.090", "As -0.001 -0.236 27.103", "Al 2.007 1.184 27.104", "As 2.007 2.603 29.112", "Al -0.001 4.025 29.112", "As -0.001 -0.236 31.122", "Al 2.007 1.184 31.120", "As 2.007 2.604 33.127", "Al -0.001 4.026 33.134", "As -0.001 -0.236 35.145", "Al 2.007 1.186 35.136", "As 2.007 2.606 37.139", "Al -0.001 4.027 37.164", "As -0.001 -0.233 39.178", "Al 2.007 1.190 39.148", "As 2.007 2.606 41.140", "Al -0.001 4.011 41.196", "As -0.001 -0.130 43.151", "Al 2.007 1.340 43.257", "Al 2.007 2.927 45.245", "As -0.001 4.396 45.351", "Al -0.001 0.256 47.306", "As 2.007 1.661 47.362", "Al 2.007 3.077 49.354", "As -0.001 4.499 49.324", "Al -0.001 0.239 51.338", "As 2.007 1.661 51.363", "Al 2.007 3.081 53.366", "As -0.001 4.503 53.357", "Al -0.001 0.241 55.368", "As 2.007 1.662 55.375", "Al 2.007 3.083 57.382", "As -0.001 4.503 57.380", "Al -0.001 0.242 59.390", "As 2.007 1.663 59.390"]}, "notes_on_the_results": {"doubts": ["In HSE06 the DFT code warned of excitonic_instability. That is a numerical caution on a cell with little or no gap, and not a finding."]}, "run_times": ["r²SCAN relaxation of the perfect crystal, in the DFT code (2 atoms): 7 s on 8 vCPUs (AMD EPYC).", "a search of a boundary's structures on the learned potential PET-MAD (60 atoms): 44 s on 16 vCPUs (AMD EPYC).", "r²SCAN relaxation of a fault, with single points of it and of the perfect crystal, in the DFT code (60 atoms): 628 s on 16 vCPUs (AMD EPYC).", "r²SCAN relaxation of a fault under its strain or carriers, with single points of it and of the perfect crystal, in the DFT code, in which at least one calculation stopped for want of memory (60 atoms): 1,942 s on 16 vCPUs (Intel Xeon).", "HSE06 single points on r²SCAN's structures, in the DFT code (60 atoms): 889 s on 16 vCPUs (AMD EPYC).", "PBEsol search for the perfect crystal's volume, in the DFT code (2 atoms): 4 s on 8 vCPUs (AMD EPYC).", "PBEsol single points on r²SCAN's structures, in the DFT code (60 atoms): 420 s on 16 vCPUs (Intel Xeon).", "LDA search for the perfect crystal's volume, in the DFT code (2 atoms): 10 s on 8 vCPUs (Intel Xeon).", "LDA single points on r²SCAN's structures, in the DFT code (60 atoms): 300 s on 32 vCPUs (AMD EPYC)."]}